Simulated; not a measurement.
{"formula": "AuCr4S8", "space_group": "F-43m", "property": "magnetocrystalline anisotropy and orbital moments", "method": {"name": "r²SCAN with spin–orbit coupling, by second variation with a local stand-in for r²SCAN's exchange–correlation kernel in the spins' response", "program": "dft", "known_error": "We haven't tested its orbital moments against measurements."}, "notes": ["Orbital moments are means over a site's atoms, within atomic spheres, in second variation, and positive where parallel to the atom's spin.", "The finest k-mesh has 216 points, with 137 empty bands and a smearing of 0.1 eV.", "An element's sites are numbered as they come in the structure.", "The remaining notes are on the crystal's structure and ground state.", "Without a U, r²SCAN can turn an insulating sulfide or selenide with moments into a metal, as r²SCAN did GaV₄S₈ in our tests, though most such metals had no gap in HSE06 either.", "r²SCAN can give a metal moments that are too large, or that the real one lacks, and can choose the wrong order."], "structure": {"cell": {"a": 9.9}, "sites": [["Au", "4a", 0, 0, 0], ["Cr", "16e", 0.3817, 0.3817, 0.3817], ["S", "16e", 0.1388, 0.1388, 0.1388], ["S", "16e", 0.6188, 0.6188, 0.6188]], "relaxed_in": "r²SCAN", "starting_structure": "a guess, made by putting other elements into a known structure and scaling its cell"}, "values": {"anisotropy_constant_MJ_per_m3": null, "spin_magnetisation_T": 0.46, "orbital_moments_μB": {"spins along a": {"Au": 0.062, "Cr": -0.021, "S1": -0.002, "S2": 0.003}}}, "ground_state": {"method": "r²SCAN", "program": "dft", "energy_above_hull_meV_per_atom": 90, "magnetic_order": "ferromagnetic"}, "notes_on_the_results": {"notes": ["Spin–orbit coupling is added to the collinear state by second variation. In r²SCAN the spin moments within atomic spheres are Au −0.20, Cr 2.56, S1 −0.20, S2 −0.17 μB.", "The crystal and its order are cubic, so to second order in the coupling no direction is favoured. The fourth-order constant that is left isn't calculated. In a metal it is usually some hundredths of a MJ/m³, but can be much more where an atom has a large orbital moment."]}, "run_times": {"this_property": ["r²SCAN single point with force-theorem magnetic anisotropy (13 atoms, 6×6×6 k-mesh, spin-polarised): 1.9 min on 4 vCPUs (AMD EPYC)."]}}